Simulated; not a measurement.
{"formula": "Tl4PoO", "space_group": "P2_1/m", "property": "plasma frequency and Fermi velocity", "method": {"name": "r²SCAN+rVV10", "program": "The DFT code and BoltzTraP2 26.3.1", "known_error": "In our tests on 28 metals, its plasma frequencies missed the measured ones by 13% in the median and were mostly too high, most of all in the magnets Fe and FeSn, at 1.7 and 2.6 times the measured."}, "notes": ["The remaining notes are on the crystal's structure and ground state.", "Nearly all the compounds of Po from which the hull is built are copies of like elements' compounds, so a missing competing phase is likelier than usual."], "caution": "Some of these results are doubtful; see the notes after them.", "values": {"plasma_frequency_eV": null, "rms_fermi_velocity_1e5_m_per_s": null, "resistivity_times_mean_free_path_1e-16_ohm_m2": null}, "structure": {"cell": {"a": 6.812, "b": 7.173, "c": 7.647, "beta": 98.82}, "sites": [["Tl", "2e", 0.1099, 0.25, 0.1784], ["Tl", "2e", 0.5581, 0.25, 0.9567], ["Tl", "4f", 0.2978, 0.0024, 0.6078], ["Po", "2e", 0.9261, 0.25, 0.739], ["O", "2e", 0.7758, 0.25, 0.2158]], "relaxed_in": "r²SCAN+rVV10", "starting_structure": "a guess, made by putting other elements into another crystal's structure, with its cell estimated from like compounds, by learned potentials and a fit to DFT's volumes"}, "ground_state": {"method": "r²SCAN+rVV10", "program": "dft", "energy_above_hull_meV_per_atom": 42, "magnetic_order": "none"}, "notes_on_the_results": {"notes": ["BoltzTraP2 interpolated the bands from 430 irreducible k-points. The sums over the Fermi surface are at 300 K, without spin–orbit coupling. The plasma frequency is Drude's, unscreened. All electrons are taken to have one mean free path λ, which isn't calculated. Correlations that make electrons heavier are left out. The figures below failed a check, so they are only a guide, and aren't given as values.", "The plasma frequency is 0.27 eV along b, 0.24 at 6° from [10−1] and 0.17 at 13° from [101], with a root mean square of 0.23. The root-mean-square velocity is 2.09 × 10⁵ m/s. On their own k-mesh, these sums have 0.015 states per eV and atom at the Fermi level.", "The resistivity times λ is 1600 × 10⁻¹⁶ Ω m² along b, 1900 at 4° from [10−1] and 3200 at 11° from [101], with a harmonic mean of 2000. A product of over 999 isn't given as a value, since it is only rough, and the k-mesh's noise can make it far too low.", "With under 0.02 states per eV and atom at the Fermi level the sums are unsure, since the k-meshes may miss or misjudge such small pockets of carriers. The valence and conduction bands overlap by next to nothing, if at all, so the number of carriers depends strongly on the temperature.", "A plasma frequency under 0.2 eV may be mostly the k-mesh's noise.", "The remaining notes are on the crystal's structure and ground state.", "The ground state's bands, in r²SCAN+rVV10, touch or overlap only slightly, and that functional can close a real gap.", "Spin–orbit coupling takes the ground state's density of states at the Fermi level from 0.02 to 0.08 per eV per atom."]}, "run_times": {"this_property": ["r²SCAN+rVV10 single point with band energies, 5 runs (12 atoms, 120 k-points): from 24 s (bands at 171 k-points) to 85 s (bands at 320 k-points) on 16 vCPUs, summing to 3.8 min.", "BoltzTraP2, band interpolation and Boltzmann transport, 3 runs (12 atoms, 3 bands): from 2 s (63 irreducible k-points) to 2 s (430 irreducible k-points) on 4 vCPUs (AMD EPYC), summing to 6 s.", "Together these used 61 vCPU-minutes."]}}